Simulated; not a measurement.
{"series": "Pairs of N on a site of O with a defect on a site of O in rhombohedral LaAlO3, at the charge 0", "what_changes": "the partner", "about": "These values are gathered from the members' own records, and the series may have further members that aren't given here. A pair of members is compared in the methods that have both. The methods disagree on it if two put it in opposite orders, each by more than any stated margin, and it's otherwise too close to tell if one is within that margin. Signs are counted likewise. A percentage is null where the mean size is within the margin. Agreement between methods doesn't show that they're right.", "quantities": [{"quantity": "the relaxation volume, in Å³", "methods_and_checks": ["Plane-wave PAW DFT, from supercells' stresses, with each method on its own lattice. Against measurements, and as a share of their mean size, HSE06 missed the volumes of 12 dopants in Si, Ge, GaAs and diamond by 20% on average, the pressure shifts of 16 levels in Si, Ge, GaAs and InP by 19%, and the traceless dipoles of 6 defects in Si and diamond by 26%, with every clear sign right. Most of those levels' shifts are largely the band's own. No other host was checked, and so no oxide or nitride."], "members": [{"member": "F on a site of O", "HSE06": 3.3, "DD-r²SCAN": 3.1, "r²SCAN": 3.1}, {"member": "a vacancy of O", "HSE06": 1.3, "DD-r²SCAN": 1.4, "r²SCAN": 1.2}], "agreement": {"margin": 0.7, "all methods": {"on_each_member's_sign": {"agree": 2, "disagree": 0}, "on_each_pair's_order": {"agree": 1, "disagree": 0}}, "DD-r²SCAN against HSE06": {"on_each_member's_sign": {"agree": 2, "disagree": 0}, "on_each_pair's_order": {"agree": 1, "disagree": 0}, "mean_difference": -0.05, "mean_absolute_difference_as_percent_of_the_mean_size": 6.5, "mean_absolute_difference_in_changes_between_members_as_percent_of_their_mean_size": 15.0}, "r²SCAN against HSE06": {"on_each_member's_sign": {"agree": 2, "disagree": 0}, "on_each_pair's_order": {"agree": 1, "disagree": 0}, "mean_difference": -0.15, "mean_absolute_difference_as_percent_of_the_mean_size": 6.5, "mean_absolute_difference_in_changes_between_members_as_percent_of_their_mean_size": 5.0}}}]}